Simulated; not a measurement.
{"series": "Thermal ALD on TiSi(210) with Si2Cl6 and then H2", "what_changes": "the metal's precursor", "about": "These values are gathered from the members' own records, and the series may have further members that aren't given here. A pair of members is compared in the methods that have both. The methods disagree on it if two put it in opposite orders, each by more than any stated margin, and it's otherwise too close to tell if one is within that margin. Signs are counted likewise. A percentage is null where the mean size is within the margin. Agreement between methods doesn't show that they're right.", "quantities": [{"quantity": "the lowest temperature at which the film grows, limited or not, in K", "methods_and_checks": ["Our own mean-field simulations of thermal ALD on one face of the film, every 25 °C from 50 to 650 °C, with rate constants from plane-wave DFT: rev-vdW-DF2's structures and vibrations, and each functional's single points. Doses are 10 Pa of the precursor for 2 s and 100 Pa of each co-reactant for 10 s. optB88-vdW is close kin to rev-vdW-DF2, and RPBE has no dispersion, which can give a molecule a false barrier to landing. The model has only the film's own surface and buries free carbon only where a quantity says so, so it can miss the decomposition that ends a real window. It assumes that by-products never return, so that an uphill cycle can run, that a dose of Si or B limits itself, and that just one layer of a compound film can react in a cycle, and mixes freely. It also assumes that H and a co-reactant's own species don't crowd the precursor's, though in DFT's layers they do. Many windows rest on that, so a note gives rev-vdW-DF2's value with shared crowding where it differs. Each cycle has its own list of steps, whose choice can change a carbon-bearing precursor's growth hundreds of times, and decide whether there is any. A full layer can jam, since a step's products need their whole size in it, which can give a false lack of growth. Growth can be very sensitive to those sizes: making one residue 7% smaller cut one cycle's a hundredfold, and giving fragments that differ only in H their own sizes, in place of one, moved some onsets by over 200 K, in several functionals alike. Growth counts as the film's where it's near its composition, the precursor doesn't go on depositing with its residues, and no one foreign solid stays favoured, with over one atom a nm² of its foreign elements on the face, through all the doses (in unlimited growth, the precursor's) of the last cycle, or of most of the last ones where they swing. One usually is after some dose, so a real film may be impure. Growth doesn't count as self-limited where a longer dose of the precursor, or of a co-reactant with Al or Zn, was found to raise the deposit steeply, to several layers. All four functionals put every checked deposition from a halide, a carbonyl or RuO4 too far uphill, by about half of its enthalpy's mean size, so a lack of growth, or etching, may be false even where they agree. This model missed our pass mark against published processes (70% of each outcome right, and temperatures within 50 K, better than guessing their median and 75% in order). So did an earlier version, whose cases guided its changes. It ran at its own doses, on flat faces, and is fitted to no case, but wasn't built blind to any. Growth counted, self-limited or not, at any temperature that the paper tried, unless one foreign solid stayed favoured. The figures are rev-vdW-DF2's. Its new cases are too few for a pass. Of 6 processes that grew the metal, it grew it in 3, but all of those are just old cases with one more dose. In 6 that grew an oxide or a nitride, it grew no metal, but nothing else either. For 7 precursors, its temperatures of decomposition were a mean 219 K from the published ones (42% of the absolute temperature; +162 K with its sign), or 120 K (23%; +40 K) if their carbon can become graphite, against 85 K for guessing their median. Many of the published ones are only upper bounds, and one is disputed. On the old cases, which are no test of the changes, it grew the metal in 19 of the 24 that did (RPBE in 4, and rev-vdW-DF2 in 2 if every adsorbate crowds every other), and wrongly in 3 of the 11 that didn't. It was off by 78 K (16%; +58 K) in 18 lowest reported temperatures of growth, against 47 K for guessing, and by 267 K (50%; +255 K) in 8 of decomposition, or 126 K (24%; +37 K) with graphite, against 86 K. Temperatures outside 50 to 650 °C count as those ends, and without graphite 9 of the 15 precursors didn't decompose below 650 °C. Most of the processes that grew the metal burn the ligands of Ru, Rh or Ir, and none confirms the model's growth from a chloride, or of a silicide or an aluminide. The model also missed our pass mark on published processes for Co, Cu, Ni, Pt, W and four nitrides, with no silicide or aluminide among them. They were listed beforehand, but the model was then changed after runs on closely related cycles, and a few weren't calculated. In rev-vdW-DF2 it grew the metal in 13 of 15 that did (7 if every adsorbate crowds every other, and 4 in RPBE), though two of those were only a Cu precursor's own decomposition. The count stayed at 13 until more of nitrogen's steps were added, which made it 14, but that came after these results had been seen, so the gain is no test. It grew the metal in just 2 of 12 more that had been set aside as poorer tests. It grew a conducting nitride in 2 of 10 that did, and only from 450 °C. Of 28 that gave an oxide, another nitride or nothing, it wrongly grew the conductor in 11 (4 with that crowding), and nothing in 14. With O₂ or O₃ as the only co-reactant, all 12 processes of Co, Cu, Ni and W really gave oxides, but it gave the metal in 7. It was off by a mean 122 K (23% of the absolute temperature; +89 K with its sign) in 11 lowest reported temperatures of growth, most of all on the nitrides, against 79 K for guessing their median. In 11 temperatures of decomposition, many only bounds and none on Cu or Ni, it was off by 264 K (51%; +264 K), or 135 K (26%; +84 K) with graphite, against 66 K. Those figures count as 650 °C the 2 that didn't grow below that, and the 7 that didn't decompose (1 with graphite)."], "members": [{"member": "Ti(C6H6)2", "note": "None up to 923 K in rev-vdW-DF2 and RPBE. The cycles already deposit from 673 K in rev-vdW-DF2 (solid TiC), 673 K in r²SCAN+rVV10 (solid TiC) and 598 K in optB88-vdW (solid TiC), and only the favouring of that solid keeps this from counting. How much of it would form wasn't calculated. At 400 to 425 °C in optB88-vdW the deposit's ratio of Si to Ti is over an eighth off 1, so some or all of it is another silicide or the metal, though it counts as TiSi. The precursor's carbon has no sink in the model's main runs, so any that stays shuts the face, and limits the growth by assumption. A lack of deposition by the precursor alone, or a window's upper end, is therefore no sign that it's stable. In the other limit, if its carbon can also become graphite with no barrier, which may be too easy, the precursor alone first goes on depositing at 425 °C in rev-vdW-DF2. Only bare C atoms and chains become graphite, so any other fragments can jam the face, and delay that by over 100 K. In rev-vdW-DF2 at 325 °C a dose converts or removes nearly all of the main solid in the one layer within reach, so with a deeper reach it might go on.", "r²SCAN+rVV10": 723.0, "optB88-vdW": 673.0}, {"member": "Ti(CH3)2Cp2", "note": "None up to 923 K in rev-vdW-DF2, optB88-vdW and RPBE. The cycles already deposit from 623 K in r²SCAN+rVV10 (solid SiC), and only the favouring of that solid keeps this from counting. How much of it would form wasn't calculated. Any metal from the precursor by itself grows at this compound face's rates, though it would soon cover the face, so such growth may be false. The precursor's carbon has no sink in the model's main runs, so any that stays shuts the face, and limits the growth by assumption. A lack of deposition by the precursor alone, or a window's upper end, is therefore no sign that it's stable. In the other limit, if its carbon can also become graphite with no barrier, which may be too easy, the precursor alone first goes on depositing at 325 °C in rev-vdW-DF2. Only bare C atoms and chains become graphite, so any other fragments can jam the face, and delay that by over 100 K. At 350 to 400 °C in rev-vdW-DF2; 400 to 425 °C in r²SCAN+rVV10; 375 to 400 °C in optB88-vdW the cycles don't settle, but swing, and their mean is given. Such swings need the model's uniform layer, and may not be real. Up to 400 °C the film is etched as TiCl4 in only some functionals (400 °C in optB88-vdW), so that may be their error. In rev-vdW-DF2 at 325 °C a dose converts or removes nearly all of the main solid in the one layer within reach, so with a deeper reach it might go on.", "r²SCAN+rVV10": 698.0}, {"member": "Ti(N(CH3)2)3Cp", "note": "None up to 923 K in rev-vdW-DF2, r²SCAN+rVV10, optB88-vdW and RPBE. The precursor's carbon has no sink in the model's main runs, so any that stays shuts the face, and limits the growth by assumption. A lack of deposition by the precursor alone, or a window's upper end, is therefore no sign that it's stable. In the other limit, if its carbon can also become graphite with no barrier, which may be too easy, the precursor alone first goes on depositing at 400 °C in rev-vdW-DF2. Only bare C atoms and chains become graphite, so any other fragments can jam the face, and delay that by over 100 K. At 350 to 375 °C in optB88-vdW the cycles don't settle, but swing, and their mean is given. Such swings need the model's uniform layer, and may not be real. Up to 400 °C the film is etched as TiCl4 in only some functionals (400 °C in optB88-vdW), so that may be their error. In rev-vdW-DF2 at 325 °C a dose converts or removes nearly all of the main solid in the one layer within reach, so with a deeper reach it might go on."}, {"member": "Ti(N(CH3)2)4", "note": "None up to 923 K in rev-vdW-DF2, r²SCAN+rVV10, optB88-vdW and RPBE. In r²SCAN+rVV10 it may lie at a temperature above 673 K whose equations couldn't be integrated. The cycles already deposit from 473 K in rev-vdW-DF2 (solid TiN), 498 K in r²SCAN+rVV10 (solid TiN) and 473 K in optB88-vdW (solid TiN), and only the favouring of that solid keeps this from counting. How much of it would form wasn't calculated. Any metal from the precursor by itself grows at this compound face's rates, though it would soon cover the face, so such growth may be false. The precursor's carbon has no sink in the model's main runs, so any that stays shuts the face, and limits the growth by assumption. A lack of deposition by the precursor alone, or a window's upper end, is therefore no sign that it's stable. In the other limit, if its carbon can also become graphite with no barrier, which may be too easy, the precursor alone first goes on depositing at 200 °C in rev-vdW-DF2. Only bare C atoms and chains become graphite, so any other fragments can jam the face, and delay that by over 100 K. In rev-vdW-DF2 at 325 to 350 °C a dose converts or removes nearly all of the main solid in the one layer within reach, so with a deeper reach it might go on. Near or below the simulated amounts of N*, DFT's layers rebuild the face or react, so their saturation is unsure, and a real face may go on reacting."}, {"member": "TiBr4", "note": "None up to 923 K in rev-vdW-DF2, r²SCAN+rVV10, optB88-vdW and RPBE. In rev-vdW-DF2 at 325 °C a dose converts or removes nearly all of the main solid in the one layer within reach, so with a deeper reach it might go on."}, {"member": "TiCl4", "note": "None up to 923 K in rev-vdW-DF2, r²SCAN+rVV10, optB88-vdW and RPBE. In rev-vdW-DF2 at 375 to 400 °C a dose converts or removes nearly all of the main solid in the one layer within reach, so with a deeper reach it might go on."}, {"member": "TiCpCl3", "note": "None up to 923 K in rev-vdW-DF2, optB88-vdW and RPBE. With shared crowding, 798 K. The cycles already deposit from 648 K in r²SCAN+rVV10 (solid SiC), and only the favouring of that solid keeps this from counting. How much of it would form wasn't calculated. At 525 °C in r²SCAN+rVV10 the deposit's ratio of Si to Ti is over an eighth off 1, so some or all of it is another silicide or the metal, though it counts as TiSi. The precursor's carbon has no sink in the model's main runs, so any that stays shuts the face, and limits the growth by assumption. A lack of deposition by the precursor alone, or a window's upper end, is therefore no sign that it's stable. In the other limit, if its carbon can also become graphite with no barrier, which may be too easy, the precursor alone first goes on depositing at 350 °C in rev-vdW-DF2. Only bare C atoms and chains become graphite, so any other fragments can jam the face, and delay that by over 100 K. At 375 to 400 °C in rev-vdW-DF2; 400 °C in optB88-vdW the cycles don't settle, but swing, and their mean is given. Such swings need the model's uniform layer, and may not be real. Up to 400 °C the film is etched as TiCl4 in only some functionals (375 to 400 °C in optB88-vdW), so that may be their error. In rev-vdW-DF2 at 375 °C a dose converts or removes nearly all of the main solid in the one layer within reach, so with a deeper reach it might go on.", "r²SCAN+rVV10": 748.0}, {"member": "TiI4", "note": "None up to 923 K in rev-vdW-DF2, r²SCAN+rVV10, optB88-vdW and RPBE. TiI3 (which is assumed to be as volatile as TiBr3) leaves as fast as its vapour pressure in the model allows at 200 °C in r²SCAN+rVV10. That rate is an upper bound, and the pressure can be several powers of ten off, so any etching, onset or end of growth there is unsure. Up to 400 °C the film is etched as TiCl4 in only some functionals (400 °C in optB88-vdW), so that may be their error. Up to 400 °C the film is etched as TiI3 (which is assumed to be as volatile as TiBr3) in only some functionals (375 to 400 °C in RPBE), so that may be their error. In rev-vdW-DF2 at 325 °C a dose converts or removes nearly all of the main solid in the one layer within reach, so with a deeper reach it might go on."}]}, {"quantity": "the lowest temperature at which the precursor by itself goes on depositing its metal, or a carbide, nitride, oxide or phosphide of it, in K", "methods_and_checks": ["Our own mean-field simulations of thermal ALD on one face of the film, every 25 °C from 50 to 650 °C, with rate constants from plane-wave DFT: rev-vdW-DF2's structures and vibrations, and each functional's single points. Doses are 10 Pa of the precursor for 2 s and 100 Pa of each co-reactant for 10 s. optB88-vdW is close kin to rev-vdW-DF2, and RPBE has no dispersion, which can give a molecule a false barrier to landing. The model has only the film's own surface and buries free carbon only where a quantity says so, so it can miss the decomposition that ends a real window. It assumes that by-products never return, so that an uphill cycle can run, that a dose of Si or B limits itself, and that just one layer of a compound film can react in a cycle, and mixes freely. It also assumes that H and a co-reactant's own species don't crowd the precursor's, though in DFT's layers they do. Many windows rest on that, so a note gives rev-vdW-DF2's value with shared crowding where it differs. Each cycle has its own list of steps, whose choice can change a carbon-bearing precursor's growth hundreds of times, and decide whether there is any. A full layer can jam, since a step's products need their whole size in it, which can give a false lack of growth. Growth can be very sensitive to those sizes: making one residue 7% smaller cut one cycle's a hundredfold, and giving fragments that differ only in H their own sizes, in place of one, moved some onsets by over 200 K, in several functionals alike. Growth counts as the film's where it's near its composition, the precursor doesn't go on depositing with its residues, and no one foreign solid stays favoured, with over one atom a nm² of its foreign elements on the face, through all the doses (in unlimited growth, the precursor's) of the last cycle, or of most of the last ones where they swing. One usually is after some dose, so a real film may be impure. Growth doesn't count as self-limited where a longer dose of the precursor, or of a co-reactant with Al or Zn, was found to raise the deposit steeply, to several layers. All four functionals put every checked deposition from a halide, a carbonyl or RuO4 too far uphill, by about half of its enthalpy's mean size, so a lack of growth, or etching, may be false even where they agree. This model missed our pass mark against published processes (70% of each outcome right, and temperatures within 50 K, better than guessing their median and 75% in order). So did an earlier version, whose cases guided its changes. It ran at its own doses, on flat faces, and is fitted to no case, but wasn't built blind to any. Growth counted, self-limited or not, at any temperature that the paper tried, unless one foreign solid stayed favoured. The figures are rev-vdW-DF2's. Its new cases are too few for a pass. Of 6 processes that grew the metal, it grew it in 3, but all of those are just old cases with one more dose. In 6 that grew an oxide or a nitride, it grew no metal, but nothing else either. For 7 precursors, its temperatures of decomposition were a mean 219 K from the published ones (42% of the absolute temperature; +162 K with its sign), or 120 K (23%; +40 K) if their carbon can become graphite, against 85 K for guessing their median. Many of the published ones are only upper bounds, and one is disputed. On the old cases, which are no test of the changes, it grew the metal in 19 of the 24 that did (RPBE in 4, and rev-vdW-DF2 in 2 if every adsorbate crowds every other), and wrongly in 3 of the 11 that didn't. It was off by 78 K (16%; +58 K) in 18 lowest reported temperatures of growth, against 47 K for guessing, and by 267 K (50%; +255 K) in 8 of decomposition, or 126 K (24%; +37 K) with graphite, against 86 K. Temperatures outside 50 to 650 °C count as those ends, and without graphite 9 of the 15 precursors didn't decompose below 650 °C. Most of the processes that grew the metal burn the ligands of Ru, Rh or Ir, and none confirms the model's growth from a chloride, or of a silicide or an aluminide. The model also missed our pass mark on published processes for Co, Cu, Ni, Pt, W and four nitrides, with no silicide or aluminide among them. They were listed beforehand, but the model was then changed after runs on closely related cycles, and a few weren't calculated. In rev-vdW-DF2 it grew the metal in 13 of 15 that did (7 if every adsorbate crowds every other, and 4 in RPBE), though two of those were only a Cu precursor's own decomposition. The count stayed at 13 until more of nitrogen's steps were added, which made it 14, but that came after these results had been seen, so the gain is no test. It grew the metal in just 2 of 12 more that had been set aside as poorer tests. It grew a conducting nitride in 2 of 10 that did, and only from 450 °C. Of 28 that gave an oxide, another nitride or nothing, it wrongly grew the conductor in 11 (4 with that crowding), and nothing in 14. With O₂ or O₃ as the only co-reactant, all 12 processes of Co, Cu, Ni and W really gave oxides, but it gave the metal in 7. It was off by a mean 122 K (23% of the absolute temperature; +89 K with its sign) in 11 lowest reported temperatures of growth, most of all on the nitrides, against 79 K for guessing their median. In 11 temperatures of decomposition, many only bounds and none on Cu or Ni, it was off by 264 K (51%; +264 K), or 135 K (26%; +84 K) with graphite, against 66 K. Those figures count as 650 °C the 2 that didn't grow below that, and the 7 that didn't decompose (1 with graphite)."], "members": [{"member": "Ti(C6H6)2", "note": "No temperature can be given in rev-vdW-DF2, r²SCAN+rVV10, optB88-vdW and RPBE. The precursor's carbon has no sink in the model's main runs, so any that stays shuts the face, and limits the growth by assumption. A lack of deposition by the precursor alone, or a window's upper end, is therefore no sign that it's stable. In the other limit, if its carbon can also become graphite with no barrier, which may be too easy, the precursor alone first goes on depositing at 425 °C in rev-vdW-DF2. Only bare C atoms and chains become graphite, so any other fragments can jam the face, and delay that by over 100 K."}, {"member": "Ti(CH3)2Cp2", "note": "No temperature can be given in rev-vdW-DF2, r²SCAN+rVV10 and RPBE. With shared crowding, 723 K. Any metal from the precursor by itself grows at this compound face's rates, though it would soon cover the face, so such growth may be false. The precursor's carbon has no sink in the model's main runs, so any that stays shuts the face, and limits the growth by assumption. A lack of deposition by the precursor alone, or a window's upper end, is therefore no sign that it's stable. In the other limit, if its carbon can also become graphite with no barrier, which may be too easy, the precursor alone first goes on depositing at 325 °C in rev-vdW-DF2. Only bare C atoms and chains become graphite, so any other fragments can jam the face, and delay that by over 100 K.", "optB88-vdW": 873.0}, {"member": "Ti(N(CH3)2)3Cp", "note": "No temperature can be given in rev-vdW-DF2, r²SCAN+rVV10, optB88-vdW and RPBE. The precursor's carbon has no sink in the model's main runs, so any that stays shuts the face, and limits the growth by assumption. A lack of deposition by the precursor alone, or a window's upper end, is therefore no sign that it's stable. In the other limit, if its carbon can also become graphite with no barrier, which may be too easy, the precursor alone first goes on depositing at 400 °C in rev-vdW-DF2. Only bare C atoms and chains become graphite, so any other fragments can jam the face, and delay that by over 100 K."}, {"member": "Ti(N(CH3)2)4", "note": "No temperature can be given in RPBE. With shared crowding, 498 K. Any metal from the precursor by itself grows at this compound face's rates, though it would soon cover the face, so such growth may be false. The precursor's carbon has no sink in the model's main runs, so any that stays shuts the face, and limits the growth by assumption. A lack of deposition by the precursor alone, or a window's upper end, is therefore no sign that it's stable. In the other limit, if its carbon can also become graphite with no barrier, which may be too easy, the precursor alone first goes on depositing at 200 °C in rev-vdW-DF2. Only bare C atoms and chains become graphite, so any other fragments can jam the face, and delay that by over 100 K. Near or below the simulated amounts of N*, DFT's layers rebuild the face or react, so their saturation is unsure, and a real face may go on reacting.", "rev-vdW-DF2": 548.0, "r²SCAN+rVV10": 598.0, "optB88-vdW": 548.0}, {"member": "TiBr4", "note": "None up to 923 K in rev-vdW-DF2, r²SCAN+rVV10, optB88-vdW and RPBE."}, {"member": "TiCl4", "note": "None up to 923 K in rev-vdW-DF2, r²SCAN+rVV10, optB88-vdW and RPBE."}, {"member": "TiCpCl3", "note": "No temperature can be given in rev-vdW-DF2, r²SCAN+rVV10, optB88-vdW and RPBE. With shared crowding, 848 K. The precursor's carbon has no sink in the model's main runs, so any that stays shuts the face, and limits the growth by assumption. A lack of deposition by the precursor alone, or a window's upper end, is therefore no sign that it's stable. In the other limit, if its carbon can also become graphite with no barrier, which may be too easy, the precursor alone first goes on depositing at 350 °C in rev-vdW-DF2. Only bare C atoms and chains become graphite, so any other fragments can jam the face, and delay that by over 100 K."}, {"member": "TiI4", "note": "None up to 923 K in rev-vdW-DF2, r²SCAN+rVV10, optB88-vdW and RPBE."}]}, {"quantity": "the lowest temperature at which one dose of the precursor by itself leaves a C atom a nm² in broken ligands, in K", "methods_and_checks": ["Our own mean-field simulations of thermal ALD on one face of the film, every 25 °C from 50 to 650 °C, with rate constants from plane-wave DFT: rev-vdW-DF2's structures and vibrations, and each functional's single points. Doses are 10 Pa of the precursor for 2 s and 100 Pa of each co-reactant for 10 s. optB88-vdW is close kin to rev-vdW-DF2, and RPBE has no dispersion, which can give a molecule a false barrier to landing. The model has only the film's own surface and buries free carbon only where a quantity says so, so it can miss the decomposition that ends a real window. It assumes that by-products never return, so that an uphill cycle can run, that a dose of Si or B limits itself, and that just one layer of a compound film can react in a cycle, and mixes freely. It also assumes that H and a co-reactant's own species don't crowd the precursor's, though in DFT's layers they do. Many windows rest on that, so a note gives rev-vdW-DF2's value with shared crowding where it differs. Each cycle has its own list of steps, whose choice can change a carbon-bearing precursor's growth hundreds of times, and decide whether there is any. A full layer can jam, since a step's products need their whole size in it, which can give a false lack of growth. Growth can be very sensitive to those sizes: making one residue 7% smaller cut one cycle's a hundredfold, and giving fragments that differ only in H their own sizes, in place of one, moved some onsets by over 200 K, in several functionals alike. Growth counts as the film's where it's near its composition, the precursor doesn't go on depositing with its residues, and no one foreign solid stays favoured, with over one atom a nm² of its foreign elements on the face, through all the doses (in unlimited growth, the precursor's) of the last cycle, or of most of the last ones where they swing. One usually is after some dose, so a real film may be impure. Growth doesn't count as self-limited where a longer dose of the precursor, or of a co-reactant with Al or Zn, was found to raise the deposit steeply, to several layers. All four functionals put every checked deposition from a halide, a carbonyl or RuO4 too far uphill, by about half of its enthalpy's mean size, so a lack of growth, or etching, may be false even where they agree. This model missed our pass mark against published processes (70% of each outcome right, and temperatures within 50 K, better than guessing their median and 75% in order). So did an earlier version, whose cases guided its changes. It ran at its own doses, on flat faces, and is fitted to no case, but wasn't built blind to any. Growth counted, self-limited or not, at any temperature that the paper tried, unless one foreign solid stayed favoured. The figures are rev-vdW-DF2's. Its new cases are too few for a pass. Of 6 processes that grew the metal, it grew it in 3, but all of those are just old cases with one more dose. In 6 that grew an oxide or a nitride, it grew no metal, but nothing else either. For 7 precursors, its temperatures of decomposition were a mean 219 K from the published ones (42% of the absolute temperature; +162 K with its sign), or 120 K (23%; +40 K) if their carbon can become graphite, against 85 K for guessing their median. Many of the published ones are only upper bounds, and one is disputed. On the old cases, which are no test of the changes, it grew the metal in 19 of the 24 that did (RPBE in 4, and rev-vdW-DF2 in 2 if every adsorbate crowds every other), and wrongly in 3 of the 11 that didn't. It was off by 78 K (16%; +58 K) in 18 lowest reported temperatures of growth, against 47 K for guessing, and by 267 K (50%; +255 K) in 8 of decomposition, or 126 K (24%; +37 K) with graphite, against 86 K. Temperatures outside 50 to 650 °C count as those ends, and without graphite 9 of the 15 precursors didn't decompose below 650 °C. Most of the processes that grew the metal burn the ligands of Ru, Rh or Ir, and none confirms the model's growth from a chloride, or of a silicide or an aluminide. The model also missed our pass mark on published processes for Co, Cu, Ni, Pt, W and four nitrides, with no silicide or aluminide among them. They were listed beforehand, but the model was then changed after runs on closely related cycles, and a few weren't calculated. In rev-vdW-DF2 it grew the metal in 13 of 15 that did (7 if every adsorbate crowds every other, and 4 in RPBE), though two of those were only a Cu precursor's own decomposition. The count stayed at 13 until more of nitrogen's steps were added, which made it 14, but that came after these results had been seen, so the gain is no test. It grew the metal in just 2 of 12 more that had been set aside as poorer tests. It grew a conducting nitride in 2 of 10 that did, and only from 450 °C. Of 28 that gave an oxide, another nitride or nothing, it wrongly grew the conductor in 11 (4 with that crowding), and nothing in 14. With O₂ or O₃ as the only co-reactant, all 12 processes of Co, Cu, Ni and W really gave oxides, but it gave the metal in 7. It was off by a mean 122 K (23% of the absolute temperature; +89 K with its sign) in 11 lowest reported temperatures of growth, most of all on the nitrides, against 79 K for guessing their median. In 11 temperatures of decomposition, many only bounds and none on Cu or Ni, it was off by 264 K (51%; +264 K), or 135 K (26%; +84 K) with graphite, against 66 K. Those figures count as 650 °C the 2 that didn't grow below that, and the 7 that didn't decompose (1 with graphite)."], "members": [{"member": "Ti(C6H6)2", "note": "None up to 923 K in RPBE. Perhaps lower in rev-vdW-DF2, r²SCAN+rVV10 and optB88-vdW. The precursor's carbon has no sink in the model's main runs, so any that stays shuts the face, and limits the growth by assumption. A lack of deposition by the precursor alone, or a window's upper end, is therefore no sign that it's stable. In the other limit, if its carbon can also become graphite with no barrier, which may be too easy, the precursor alone first goes on depositing at 425 °C in rev-vdW-DF2. Only bare C atoms and chains become graphite, so any other fragments can jam the face, and delay that by over 100 K.", "rev-vdW-DF2": 323.0, "r²SCAN+rVV10": 323.0, "optB88-vdW": 323.0}, {"member": "Ti(CH3)2Cp2", "note": "None up to 923 K in RPBE. Perhaps lower in rev-vdW-DF2. With shared crowding, 373 K. Any metal from the precursor by itself grows at this compound face's rates, though it would soon cover the face, so such growth may be false. The precursor's carbon has no sink in the model's main runs, so any that stays shuts the face, and limits the growth by assumption. A lack of deposition by the precursor alone, or a window's upper end, is therefore no sign that it's stable. In the other limit, if its carbon can also become graphite with no barrier, which may be too easy, the precursor alone first goes on depositing at 325 °C in rev-vdW-DF2. Only bare C atoms and chains become graphite, so any other fragments can jam the face, and delay that by over 100 K.", "rev-vdW-DF2": 323.0, "r²SCAN+rVV10": 373.0, "optB88-vdW": 348.0}, {"member": "Ti(N(CH3)2)3Cp", "note": "None up to 923 K in RPBE. Perhaps lower in rev-vdW-DF2, r²SCAN+rVV10 and optB88-vdW. The precursor's carbon has no sink in the model's main runs, so any that stays shuts the face, and limits the growth by assumption. A lack of deposition by the precursor alone, or a window's upper end, is therefore no sign that it's stable. In the other limit, if its carbon can also become graphite with no barrier, which may be too easy, the precursor alone first goes on depositing at 400 °C in rev-vdW-DF2. Only bare C atoms and chains become graphite, so any other fragments can jam the face, and delay that by over 100 K.", "rev-vdW-DF2": 323.0, "r²SCAN+rVV10": 323.0, "optB88-vdW": 323.0}, {"member": "Ti(N(CH3)2)4", "note": "None up to 923 K in RPBE. Perhaps lower in rev-vdW-DF2 and optB88-vdW. With shared crowding, 398 K. Any metal from the precursor by itself grows at this compound face's rates, though it would soon cover the face, so such growth may be false. The precursor's carbon has no sink in the model's main runs, so any that stays shuts the face, and limits the growth by assumption. A lack of deposition by the precursor alone, or a window's upper end, is therefore no sign that it's stable. In the other limit, if its carbon can also become graphite with no barrier, which may be too easy, the precursor alone first goes on depositing at 200 °C in rev-vdW-DF2. Only bare C atoms and chains become graphite, so any other fragments can jam the face, and delay that by over 100 K. Near or below the simulated amounts of N*, DFT's layers rebuild the face or react, so their saturation is unsure, and a real face may go on reacting.", "rev-vdW-DF2": 323.0, "r²SCAN+rVV10": 398.0, "optB88-vdW": 323.0}, {"member": "TiCpCl3", "note": "With shared crowding, 448 K. The precursor's carbon has no sink in the model's main runs, so any that stays shuts the face, and limits the growth by assumption. A lack of deposition by the precursor alone, or a window's upper end, is therefore no sign that it's stable. In the other limit, if its carbon can also become graphite with no barrier, which may be too easy, the precursor alone first goes on depositing at 350 °C in rev-vdW-DF2. Only bare C atoms and chains become graphite, so any other fragments can jam the face, and delay that by over 100 K.", "rev-vdW-DF2": 473.0, "r²SCAN+rVV10": 448.0, "optB88-vdW": 473.0, "RPBE": 748.0}], "agreement": {"margin": 25.0, "all methods but RPBE": {"on_each_member's_sign": {"agree": 5, "disagree": 0}, "on_each_pair's_order": {"agree": 4, "disagree": 0, "too_close_to_tell": 6}}, "all methods": {"on_each_member's_sign": {"agree": 5, "disagree": 0}, "on_each_pair's_order": {"agree": 4, "disagree": 0, "too_close_to_tell": 6}}, "r²SCAN+rVV10 against rev-vdW-DF2": {"on_each_member's_sign": {"agree": 5, "disagree": 0}, "on_each_pair's_order": {"agree": 4, "disagree": 0, "too_close_to_tell": 6}, "mean_difference": 20.0, "mean_absolute_difference_as_percent_of_the_mean_size": 8.5, "mean_absolute_difference_in_changes_between_members_as_percent_of_their_mean_size": 83.3}, "optB88-vdW against rev-vdW-DF2": {"on_each_member's_sign": {"agree": 5, "disagree": 0}, "on_each_pair's_order": {"agree": 4, "disagree": 0, "too_close_to_tell": 6}, "mean_difference": 5.0, "mean_absolute_difference_as_percent_of_the_mean_size": 1.4, "mean_absolute_difference_in_changes_between_members_as_percent_of_their_mean_size": 16.7}}}, {"quantity": "the lowest temperature at which the precursor by itself goes on depositing if its carbon can also become graphite with no barrier, in K", "methods_and_checks": ["Our own mean-field simulations of thermal ALD on one face of the film, every 25 °C from 50 to 650 °C, with rate constants from plane-wave DFT: rev-vdW-DF2's structures and vibrations, and each functional's single points. Doses are 10 Pa of the precursor for 2 s and 100 Pa of each co-reactant for 10 s. optB88-vdW is close kin to rev-vdW-DF2, and RPBE has no dispersion, which can give a molecule a false barrier to landing. The model has only the film's own surface and buries free carbon only where a quantity says so, so it can miss the decomposition that ends a real window. It assumes that by-products never return, so that an uphill cycle can run, that a dose of Si or B limits itself, and that just one layer of a compound film can react in a cycle, and mixes freely. It also assumes that H and a co-reactant's own species don't crowd the precursor's, though in DFT's layers they do. Many windows rest on that, so a note gives rev-vdW-DF2's value with shared crowding where it differs. Each cycle has its own list of steps, whose choice can change a carbon-bearing precursor's growth hundreds of times, and decide whether there is any. A full layer can jam, since a step's products need their whole size in it, which can give a false lack of growth. Growth can be very sensitive to those sizes: making one residue 7% smaller cut one cycle's a hundredfold, and giving fragments that differ only in H their own sizes, in place of one, moved some onsets by over 200 K, in several functionals alike. Growth counts as the film's where it's near its composition, the precursor doesn't go on depositing with its residues, and no one foreign solid stays favoured, with over one atom a nm² of its foreign elements on the face, through all the doses (in unlimited growth, the precursor's) of the last cycle, or of most of the last ones where they swing. One usually is after some dose, so a real film may be impure. Growth doesn't count as self-limited where a longer dose of the precursor, or of a co-reactant with Al or Zn, was found to raise the deposit steeply, to several layers. All four functionals put every checked deposition from a halide, a carbonyl or RuO4 too far uphill, by about half of its enthalpy's mean size, so a lack of growth, or etching, may be false even where they agree. This model missed our pass mark against published processes (70% of each outcome right, and temperatures within 50 K, better than guessing their median and 75% in order). So did an earlier version, whose cases guided its changes. It ran at its own doses, on flat faces, and is fitted to no case, but wasn't built blind to any. Growth counted, self-limited or not, at any temperature that the paper tried, unless one foreign solid stayed favoured. The figures are rev-vdW-DF2's. Its new cases are too few for a pass. Of 6 processes that grew the metal, it grew it in 3, but all of those are just old cases with one more dose. In 6 that grew an oxide or a nitride, it grew no metal, but nothing else either. For 7 precursors, its temperatures of decomposition were a mean 219 K from the published ones (42% of the absolute temperature; +162 K with its sign), or 120 K (23%; +40 K) if their carbon can become graphite, against 85 K for guessing their median. Many of the published ones are only upper bounds, and one is disputed. On the old cases, which are no test of the changes, it grew the metal in 19 of the 24 that did (RPBE in 4, and rev-vdW-DF2 in 2 if every adsorbate crowds every other), and wrongly in 3 of the 11 that didn't. It was off by 78 K (16%; +58 K) in 18 lowest reported temperatures of growth, against 47 K for guessing, and by 267 K (50%; +255 K) in 8 of decomposition, or 126 K (24%; +37 K) with graphite, against 86 K. Temperatures outside 50 to 650 °C count as those ends, and without graphite 9 of the 15 precursors didn't decompose below 650 °C. Most of the processes that grew the metal burn the ligands of Ru, Rh or Ir, and none confirms the model's growth from a chloride, or of a silicide or an aluminide. The model also missed our pass mark on published processes for Co, Cu, Ni, Pt, W and four nitrides, with no silicide or aluminide among them. They were listed beforehand, but the model was then changed after runs on closely related cycles, and a few weren't calculated. In rev-vdW-DF2 it grew the metal in 13 of 15 that did (7 if every adsorbate crowds every other, and 4 in RPBE), though two of those were only a Cu precursor's own decomposition. The count stayed at 13 until more of nitrogen's steps were added, which made it 14, but that came after these results had been seen, so the gain is no test. It grew the metal in just 2 of 12 more that had been set aside as poorer tests. It grew a conducting nitride in 2 of 10 that did, and only from 450 °C. Of 28 that gave an oxide, another nitride or nothing, it wrongly grew the conductor in 11 (4 with that crowding), and nothing in 14. With O₂ or O₃ as the only co-reactant, all 12 processes of Co, Cu, Ni and W really gave oxides, but it gave the metal in 7. It was off by a mean 122 K (23% of the absolute temperature; +89 K with its sign) in 11 lowest reported temperatures of growth, most of all on the nitrides, against 79 K for guessing their median. In 11 temperatures of decomposition, many only bounds and none on Cu or Ni, it was off by 264 K (51%; +264 K), or 135 K (26%; +84 K) with graphite, against 66 K. Those figures count as 650 °C the 2 that didn't grow below that, and the 7 that didn't decompose (1 with graphite)."], "members": [{"member": "Ti(C6H6)2", "note": "No temperature can be given in RPBE. The precursor's carbon has no sink in the model's main runs, so any that stays shuts the face, and limits the growth by assumption. A lack of deposition by the precursor alone, or a window's upper end, is therefore no sign that it's stable. In the other limit, if its carbon can also become graphite with no barrier, which may be too easy, the precursor alone first goes on depositing at 425 °C in rev-vdW-DF2. Only bare C atoms and chains become graphite, so any other fragments can jam the face, and delay that by over 100 K.", "rev-vdW-DF2": 698.0, "r²SCAN+rVV10": 698.0, "optB88-vdW": 648.0}, {"member": "Ti(CH3)2Cp2", "note": "No temperature can be given in RPBE. Any metal from the precursor by itself grows at this compound face's rates, though it would soon cover the face, so such growth may be false. The precursor's carbon has no sink in the model's main runs, so any that stays shuts the face, and limits the growth by assumption. A lack of deposition by the precursor alone, or a window's upper end, is therefore no sign that it's stable. In the other limit, if its carbon can also become graphite with no barrier, which may be too easy, the precursor alone first goes on depositing at 325 °C in rev-vdW-DF2. Only bare C atoms and chains become graphite, so any other fragments can jam the face, and delay that by over 100 K.", "rev-vdW-DF2": 598.0, "r²SCAN+rVV10": 623.0, "optB88-vdW": 598.0}, {"member": "Ti(N(CH3)2)3Cp", "note": "No temperature can be given in RPBE. With shared crowding, 648 K. The precursor's carbon has no sink in the model's main runs, so any that stays shuts the face, and limits the growth by assumption. A lack of deposition by the precursor alone, or a window's upper end, is therefore no sign that it's stable. In the other limit, if its carbon can also become graphite with no barrier, which may be too easy, the precursor alone first goes on depositing at 400 °C in rev-vdW-DF2. Only bare C atoms and chains become graphite, so any other fragments can jam the face, and delay that by over 100 K.", "rev-vdW-DF2": 673.0, "r²SCAN+rVV10": 873.0, "optB88-vdW": 548.0}, {"member": "Ti(N(CH3)2)4", "note": "No temperature can be given in RPBE. With shared crowding, 498 K. Any metal from the precursor by itself grows at this compound face's rates, though it would soon cover the face, so such growth may be false. The precursor's carbon has no sink in the model's main runs, so any that stays shuts the face, and limits the growth by assumption. A lack of deposition by the precursor alone, or a window's upper end, is therefore no sign that it's stable. In the other limit, if its carbon can also become graphite with no barrier, which may be too easy, the precursor alone first goes on depositing at 200 °C in rev-vdW-DF2. Only bare C atoms and chains become graphite, so any other fragments can jam the face, and delay that by over 100 K. Near or below the simulated amounts of N*, DFT's layers rebuild the face or react, so their saturation is unsure, and a real face may go on reacting.", "rev-vdW-DF2": 473.0, "r²SCAN+rVV10": 523.0, "optB88-vdW": 498.0}, {"member": "TiCpCl3", "note": "The precursor's carbon has no sink in the model's main runs, so any that stays shuts the face, and limits the growth by assumption. A lack of deposition by the precursor alone, or a window's upper end, is therefore no sign that it's stable. In the other limit, if its carbon can also become graphite with no barrier, which may be too easy, the precursor alone first goes on depositing at 350 °C in rev-vdW-DF2. Only bare C atoms and chains become graphite, so any other fragments can jam the face, and delay that by over 100 K.", "rev-vdW-DF2": 623.0, "r²SCAN+rVV10": 648.0, "optB88-vdW": 623.0, "RPBE": 773.0}], "agreement": {"margin": 25.0, "all methods but RPBE": {"on_each_member's_sign": {"agree": 5, "disagree": 0}, "on_each_pair's_order": {"agree": 5, "disagree": 3, "too_close_to_tell": 2}}, "all methods": {"on_each_member's_sign": {"agree": 5, "disagree": 0}, "on_each_pair's_order": {"agree": 5, "disagree": 3, "too_close_to_tell": 2}}, "r²SCAN+rVV10 against rev-vdW-DF2": {"on_each_member's_sign": {"agree": 5, "disagree": 0}, "on_each_pair's_order": {"agree": 8, "disagree": 0, "too_close_to_tell": 2}, "mean_difference": 60.0, "mean_absolute_difference_as_percent_of_the_mean_size": 9.8, "mean_absolute_difference_in_changes_between_members_as_percent_of_their_mean_size": 81.0}, "optB88-vdW against rev-vdW-DF2": {"on_each_member's_sign": {"agree": 5, "disagree": 0}, "on_each_pair's_order": {"agree": 5, "disagree": 2, "too_close_to_tell": 3}, "mean_difference": -30.0, "mean_absolute_difference_as_percent_of_the_mean_size": 6.5, "mean_absolute_difference_in_changes_between_members_as_percent_of_their_mean_size": 66.7}}}, {"quantity": "the width of the film's window of self-limited growth up to 400 °C, in K (25 for each temperature in it)", "methods_and_checks": ["Our own mean-field simulations of thermal ALD on one face of the film, every 25 °C from 50 to 650 °C, with rate constants from plane-wave DFT: rev-vdW-DF2's structures and vibrations, and each functional's single points. Doses are 10 Pa of the precursor for 2 s and 100 Pa of each co-reactant for 10 s. optB88-vdW is close kin to rev-vdW-DF2, and RPBE has no dispersion, which can give a molecule a false barrier to landing. The model has only the film's own surface and buries free carbon only where a quantity says so, so it can miss the decomposition that ends a real window. It assumes that by-products never return, so that an uphill cycle can run, that a dose of Si or B limits itself, and that just one layer of a compound film can react in a cycle, and mixes freely. It also assumes that H and a co-reactant's own species don't crowd the precursor's, though in DFT's layers they do. Many windows rest on that, so a note gives rev-vdW-DF2's value with shared crowding where it differs. Each cycle has its own list of steps, whose choice can change a carbon-bearing precursor's growth hundreds of times, and decide whether there is any. A full layer can jam, since a step's products need their whole size in it, which can give a false lack of growth. Growth can be very sensitive to those sizes: making one residue 7% smaller cut one cycle's a hundredfold, and giving fragments that differ only in H their own sizes, in place of one, moved some onsets by over 200 K, in several functionals alike. Growth counts as the film's where it's near its composition, the precursor doesn't go on depositing with its residues, and no one foreign solid stays favoured, with over one atom a nm² of its foreign elements on the face, through all the doses (in unlimited growth, the precursor's) of the last cycle, or of most of the last ones where they swing. One usually is after some dose, so a real film may be impure. Growth doesn't count as self-limited where a longer dose of the precursor, or of a co-reactant with Al or Zn, was found to raise the deposit steeply, to several layers. All four functionals put every checked deposition from a halide, a carbonyl or RuO4 too far uphill, by about half of its enthalpy's mean size, so a lack of growth, or etching, may be false even where they agree. This model missed our pass mark against published processes (70% of each outcome right, and temperatures within 50 K, better than guessing their median and 75% in order). So did an earlier version, whose cases guided its changes. It ran at its own doses, on flat faces, and is fitted to no case, but wasn't built blind to any. Growth counted, self-limited or not, at any temperature that the paper tried, unless one foreign solid stayed favoured. The figures are rev-vdW-DF2's. Its new cases are too few for a pass. Of 6 processes that grew the metal, it grew it in 3, but all of those are just old cases with one more dose. In 6 that grew an oxide or a nitride, it grew no metal, but nothing else either. For 7 precursors, its temperatures of decomposition were a mean 219 K from the published ones (42% of the absolute temperature; +162 K with its sign), or 120 K (23%; +40 K) if their carbon can become graphite, against 85 K for guessing their median. Many of the published ones are only upper bounds, and one is disputed. On the old cases, which are no test of the changes, it grew the metal in 19 of the 24 that did (RPBE in 4, and rev-vdW-DF2 in 2 if every adsorbate crowds every other), and wrongly in 3 of the 11 that didn't. It was off by 78 K (16%; +58 K) in 18 lowest reported temperatures of growth, against 47 K for guessing, and by 267 K (50%; +255 K) in 8 of decomposition, or 126 K (24%; +37 K) with graphite, against 86 K. Temperatures outside 50 to 650 °C count as those ends, and without graphite 9 of the 15 precursors didn't decompose below 650 °C. Most of the processes that grew the metal burn the ligands of Ru, Rh or Ir, and none confirms the model's growth from a chloride, or of a silicide or an aluminide. The model also missed our pass mark on published processes for Co, Cu, Ni, Pt, W and four nitrides, with no silicide or aluminide among them. They were listed beforehand, but the model was then changed after runs on closely related cycles, and a few weren't calculated. In rev-vdW-DF2 it grew the metal in 13 of 15 that did (7 if every adsorbate crowds every other, and 4 in RPBE), though two of those were only a Cu precursor's own decomposition. The count stayed at 13 until more of nitrogen's steps were added, which made it 14, but that came after these results had been seen, so the gain is no test. It grew the metal in just 2 of 12 more that had been set aside as poorer tests. It grew a conducting nitride in 2 of 10 that did, and only from 450 °C. Of 28 that gave an oxide, another nitride or nothing, it wrongly grew the conductor in 11 (4 with that crowding), and nothing in 14. With O₂ or O₃ as the only co-reactant, all 12 processes of Co, Cu, Ni and W really gave oxides, but it gave the metal in 7. It was off by a mean 122 K (23% of the absolute temperature; +89 K with its sign) in 11 lowest reported temperatures of growth, most of all on the nitrides, against 79 K for guessing their median. In 11 temperatures of decomposition, many only bounds and none on Cu or Ni, it was off by 264 K (51%; +264 K), or 135 K (26%; +84 K) with graphite, against 66 K. Those figures count as 650 °C the 2 that didn't grow below that, and the 7 that didn't decompose (1 with graphite)."], "members": [{"member": "Ti(C6H6)2", "note": "At 400 to 425 °C in optB88-vdW the deposit's ratio of Si to Ti is over an eighth off 1, so some or all of it is another silicide or the metal, though it counts as TiSi. The precursor's carbon has no sink in the model's main runs, so any that stays shuts the face, and limits the growth by assumption. A lack of deposition by the precursor alone, or a window's upper end, is therefore no sign that it's stable. In the other limit, if its carbon can also become graphite with no barrier, which may be too easy, the precursor alone first goes on depositing at 425 °C in rev-vdW-DF2. Only bare C atoms and chains become graphite, so any other fragments can jam the face, and delay that by over 100 K. In rev-vdW-DF2 at 325 °C a dose converts or removes nearly all of the main solid in the one layer within reach, so with a deeper reach it might go on.", "rev-vdW-DF2": 0.0, "r²SCAN+rVV10": 0.0, "optB88-vdW": 25.0, "RPBE": 0.0}, {"member": "Ti(CH3)2Cp2", "note": "Any metal from the precursor by itself grows at this compound face's rates, though it would soon cover the face, so such growth may be false. The precursor's carbon has no sink in the model's main runs, so any that stays shuts the face, and limits the growth by assumption. A lack of deposition by the precursor alone, or a window's upper end, is therefore no sign that it's stable. In the other limit, if its carbon can also become graphite with no barrier, which may be too easy, the precursor alone first goes on depositing at 325 °C in rev-vdW-DF2. Only bare C atoms and chains become graphite, so any other fragments can jam the face, and delay that by over 100 K. At 350 to 400 °C in rev-vdW-DF2; 400 to 425 °C in r²SCAN+rVV10; 375 to 400 °C in optB88-vdW the cycles don't settle, but swing, and their mean is given. Such swings need the model's uniform layer, and may not be real. Up to 400 °C the film is etched as TiCl4 in only some functionals (400 °C in optB88-vdW), so that may be their error. In rev-vdW-DF2 at 325 °C a dose converts or removes nearly all of the main solid in the one layer within reach, so with a deeper reach it might go on.", "rev-vdW-DF2": 0.0, "r²SCAN+rVV10": 0.0, "optB88-vdW": 0.0, "RPBE": 0.0}, {"member": "Ti(N(CH3)2)3Cp", "note": "The precursor's carbon has no sink in the model's main runs, so any that stays shuts the face, and limits the growth by assumption. A lack of deposition by the precursor alone, or a window's upper end, is therefore no sign that it's stable. In the other limit, if its carbon can also become graphite with no barrier, which may be too easy, the precursor alone first goes on depositing at 400 °C in rev-vdW-DF2. Only bare C atoms and chains become graphite, so any other fragments can jam the face, and delay that by over 100 K. At 350 to 375 °C in optB88-vdW the cycles don't settle, but swing, and their mean is given. Such swings need the model's uniform layer, and may not be real. Up to 400 °C the film is etched as TiCl4 in only some functionals (400 °C in optB88-vdW), so that may be their error. In rev-vdW-DF2 at 325 °C a dose converts or removes nearly all of the main solid in the one layer within reach, so with a deeper reach it might go on.", "rev-vdW-DF2": 0.0, "r²SCAN+rVV10": 0.0, "optB88-vdW": 0.0, "RPBE": 0.0}, {"member": "Ti(N(CH3)2)4", "note": "Any metal from the precursor by itself grows at this compound face's rates, though it would soon cover the face, so such growth may be false. The precursor's carbon has no sink in the model's main runs, so any that stays shuts the face, and limits the growth by assumption. A lack of deposition by the precursor alone, or a window's upper end, is therefore no sign that it's stable. In the other limit, if its carbon can also become graphite with no barrier, which may be too easy, the precursor alone first goes on depositing at 200 °C in rev-vdW-DF2. Only bare C atoms and chains become graphite, so any other fragments can jam the face, and delay that by over 100 K. In rev-vdW-DF2 at 325 to 350 °C a dose converts or removes nearly all of the main solid in the one layer within reach, so with a deeper reach it might go on. Near or below the simulated amounts of N*, DFT's layers rebuild the face or react, so their saturation is unsure, and a real face may go on reacting.", "rev-vdW-DF2": 0.0, "r²SCAN+rVV10": 0.0, "optB88-vdW": 0.0, "RPBE": 0.0}, {"member": "TiBr4", "note": "In rev-vdW-DF2 at 325 °C a dose converts or removes nearly all of the main solid in the one layer within reach, so with a deeper reach it might go on.", "rev-vdW-DF2": 0.0, "r²SCAN+rVV10": 0.0, "optB88-vdW": 0.0, "RPBE": 0.0}, {"member": "TiCl4", "note": "In rev-vdW-DF2 at 375 to 400 °C a dose converts or removes nearly all of the main solid in the one layer within reach, so with a deeper reach it might go on.", "rev-vdW-DF2": 0.0, "r²SCAN+rVV10": 0.0, "optB88-vdW": 0.0, "RPBE": 0.0}, {"member": "TiCpCl3", "note": "At 525 °C in r²SCAN+rVV10 the deposit's ratio of Si to Ti is over an eighth off 1, so some or all of it is another silicide or the metal, though it counts as TiSi. The precursor's carbon has no sink in the model's main runs, so any that stays shuts the face, and limits the growth by assumption. A lack of deposition by the precursor alone, or a window's upper end, is therefore no sign that it's stable. In the other limit, if its carbon can also become graphite with no barrier, which may be too easy, the precursor alone first goes on depositing at 350 °C in rev-vdW-DF2. Only bare C atoms and chains become graphite, so any other fragments can jam the face, and delay that by over 100 K. At 375 to 400 °C in rev-vdW-DF2; 400 °C in optB88-vdW the cycles don't settle, but swing, and their mean is given. Such swings need the model's uniform layer, and may not be real. Up to 400 °C the film is etched as TiCl4 in only some functionals (375 to 400 °C in optB88-vdW), so that may be their error. In rev-vdW-DF2 at 375 °C a dose converts or removes nearly all of the main solid in the one layer within reach, so with a deeper reach it might go on.", "rev-vdW-DF2": 0.0, "r²SCAN+rVV10": 0.0, "optB88-vdW": 0.0, "RPBE": 0.0}, {"member": "TiI4", "note": "TiI3 (which is assumed to be as volatile as TiBr3) leaves as fast as its vapour pressure in the model allows at 200 °C in r²SCAN+rVV10. That rate is an upper bound, and the pressure can be several powers of ten off, so any etching, onset or end of growth there is unsure. Up to 400 °C the film is etched as TiCl4 in only some functionals (400 °C in optB88-vdW), so that may be their error. Up to 400 °C the film is etched as TiI3 (which is assumed to be as volatile as TiBr3) in only some functionals (375 to 400 °C in RPBE), so that may be their error. In rev-vdW-DF2 at 325 °C a dose converts or removes nearly all of the main solid in the one layer within reach, so with a deeper reach it might go on.", "rev-vdW-DF2": 0.0, "r²SCAN+rVV10": 0.0, "optB88-vdW": 0.0, "RPBE": 0.0}], "agreement": {"margin": 25.0, "all methods but RPBE": {"on_each_member's_sign": {"agree": 0, "disagree": 0, "too_close_to_tell": 8}, "on_each_pair's_order": {"agree": 0, "disagree": 0, "too_close_to_tell": 28}}, "all methods": {"on_each_member's_sign": {"agree": 0, "disagree": 0, "too_close_to_tell": 8}, "on_each_pair's_order": {"agree": 0, "disagree": 0, "too_close_to_tell": 28}}, "r²SCAN+rVV10 against rev-vdW-DF2": {"on_each_member's_sign": {"agree": 0, "disagree": 0, "too_close_to_tell": 8}, "on_each_pair's_order": {"agree": 0, "disagree": 0, "too_close_to_tell": 28}, "mean_difference": 0.0, "mean_absolute_difference_as_percent_of_the_mean_size": null, "mean_absolute_difference_in_changes_between_members_as_percent_of_their_mean_size": null}, "optB88-vdW against rev-vdW-DF2": {"on_each_member's_sign": {"agree": 0, "disagree": 0, "too_close_to_tell": 8}, "on_each_pair's_order": {"agree": 0, "disagree": 0, "too_close_to_tell": 28}, "mean_difference": 3.12, "mean_absolute_difference_as_percent_of_the_mean_size": null, "mean_absolute_difference_in_changes_between_members_as_percent_of_their_mean_size": null}, "RPBE against rev-vdW-DF2": {"on_each_member's_sign": {"agree": 0, "disagree": 0, "too_close_to_tell": 8}, "on_each_pair's_order": {"agree": 0, "disagree": 0, "too_close_to_tell": 28}, "mean_difference": 0.0, "mean_absolute_difference_as_percent_of_the_mean_size": null, "mean_absolute_difference_in_changes_between_members_as_percent_of_their_mean_size": null}}}]}